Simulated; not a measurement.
{"formula": "PtPTe", "space_group": "Pbcn", "property": "Bader charges", "method": {"name": "r²SCAN+rVV10, with Bader's analysis of the density", "program": "our DFT code", "known_error": "In our tests on over 100 crystals, our DFT code's and VASP's mean charges of an element differed by 0.01 e in the median, and by about 0.3 e at most, in perchlorates, where our DFT code's match a calculation with all the electrons."}, "notes": ["A Bader charge is not an oxidation state: in a salt it's usually smaller, and in an alloy it also counts how the atoms share the space.", "Our own script averages the atoms' charges, and gives any maximum of the density on a bond between two like atoms of a non-metal or metalloid to those atoms.", "The values leave out spin–orbit coupling.", "The remaining notes are on the crystal's structure and ground state.", "Without spin–orbit coupling, a narrow gap in r²SCAN+rVV10 of a compound of Sb, Te, Hg or Tl can be too wide as well as too narrow."], "structure": {"cell": {"a": 14.835, "b": 6.038, "c": 6.099}, "sites": [["Pt", "8d", 0.1014, 0.2301, 0.1422], ["P", "8d", 0.0729, 0.1158, 0.7879], ["Te", "8d", 0.1539, 0.3692, 0.5268]], "relaxed_in": "r²SCAN+rVV10", "starting_structure": "a guess, made by putting other elements into a known structure and scaling its cell"}, "values": {"mean_charges_e": {"Pt": -0.3, "P": 0.09, "Te": 0.21}, "mean_basin_volumes_Å3": {"Pt": 22.9, "P": 16.3, "Te": 29.1}}, "ground_state": {"method": "r²SCAN+rVV10", "program": "our DFT code", "energy_above_hull_meV_per_atom": 196, "magnetic_order": "none"}, "run_times": {"this_property": ["Our DFT code, r²SCAN+rVV10 single point with Bader charges (24 atoms, 72 k-points): 28 s on 16 vCPUs (AMD EPYC)."]}}